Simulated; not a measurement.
{"reaction": "Nb((CH3)3CN)(N(CH3)2)3 + HCOOH → Nb((CH3)3CN)(N(CH3)2)2(HCOO) + HN(CH3)2", "what": "Protolysis in the gas: the HCOO of HCOOH takes the place of N(CH3)2 on Nb, and that leaves with its H.", "abbreviations": {"(CH3)3CN": "tert-butylimido, bound by N", "HCOO": "formate"}, "about": "One reaction of two uncharged molecules in the gas. The first is a precursor for atomic layer or chemical vapour deposition, a fragment of one or the product of its earlier exchanges, and the other a co-reactant, etchant, by-product or radical that it may meet. Such reactions run where doses overlap, and are only analogues of those on a surface. The reaction was listed by rule, so the same pair may react faster in another way, and its molecules may never have been made. Each is taken as a monomer, though some, such as BH3 and many of Al's, dimerise. Formulas show which atoms are joined, and no multiple bonds.", "method": {"program": "PySCF 2.15.1, in Gaussian basis sets with density fitting. Elements beyond Kr have scalar-relativistic core potentials, and lighter ones no relativity.", "search": "The learned potential OrbMol-v2 searched each molecule's shapes, conformers and spins. It sought the path from random guesses with the bonds half made, and by drawing the free molecules together, and followed each saddle down on both sides. Isomers of one complex are taken to interconvert freely.", "structures": "The lowest few forms of each molecule and the lowest path's saddles were relaxed in ωB97X-D3(BJ), in def2-TZVP with def2-SVP on C and H. So were that path's intermediates, and the reactants' complex and the deepest one where the potential binds them by over 34 kJ/mol, in one whole spin. That functional also gave the harmonic vibrations (by finite differences), the dipoles, the Mayer bond orders and the Hirshfeld charges, whose free atoms are spherical, spin-restricted Hartree–Fock ones.", "energies": "Single points on those structures in def2-TZVPD, with no counterpoise correction. ωB97M-V is the main method, and each molecule has the spin that is lowest in it. Open shells are unrestricted, and so is a singlet saddle, pair's complex or molecule with a partly filled d shell, where ωB97X-D3(BJ) finds that lower. Those states were tested for stability only in that functional, from which the others start. The d⁰ molecules of Cr, Ru and Os were tested too, unless a doubt says otherwise, but are taken as open shells only where all four functionals prefer that by 8 kJ/mol or more, since exact exchange favours it. Other singlet molecules are restricted and untested. r²SCAN has no exact exchange, and usually puts barriers too low. Spin–orbit coupling is left out, but for the levels of free O, OH and halogen atoms, which are from separate first-order PBE0 runs in our DFT code.", "thermal_terms": "Ideal gases at 1 bar, of rigid rotors with unscaled harmonic vibrations, each in one conformer. The entropy of modes under about 100 cm⁻¹ is damped by Grimme's formula. All the methods share these terms.", "rates": "Transition-state theory from the free reactants over each saddle, with Eckart's tunnelling. That is in series with their meeting, as hard spheres 5 Å across, and with the products' parting, by detailed balance with such a meeting (or for a single product, with its falling apart at kT/h). They're forward rates, in the limit of high pressure, with any complex in a steady state. An error of 10 kJ/mol changes one eightfold at 300 °C. The shared entropies' error can be tenfold too, and isn't in the spread."}, "known_errors": ["Against measurements on small molecules, ωB97M-V missed three of our five marks. Its reaction enthalpies are off by 7 kJ/mol on average (8%) in 27 cases with no transition metal, which passed, and by 20 (24%) in 14 with one, which missed. Its 16 rates of abstraction are off threefold on average, which passed. Its 12 other rates are off twentyfold, and their changes between like cases by 106%, which missed. The worst are its only two of transition metals: Ti(NMe2)4 with NH3 is ten million times too slow, for no known reason, and Fe(CO)4 with H2, which changes spin, 20,000 times too fast. Its 20 activation energies are off by 7 kJ/mol (42%), which missed. In that order CCSD(T), which lacks that Ti case, is off by 6%, 16%, elevenfold, eightfold and 21%. Four more cases have no calculated rate. Nearly all the rates are of silanes and germanes, and none is of Mo, W, Ru, Rh or Ir, nor of an exchange between centres, a silylation, an addition to an oxo or a transfer of O.", "In 47 random cases with a rate, most of them small, a separate search from other random starts gave one over ten times higher in 1 (2%), by 300,000 times, and over ten times lower in 2.", "DFT refines only the potential's lowest saddle for a stage, unless that fails. "], "molecules": {"Nb((CH3)3CN)(N(CH3)2)3": {"spin": "singlet", "reacting_bonds": ["Nb–N 2.00 Å, order 0.85"], "charges_e": ["Nb +0.78"], "dipole_D": 0.88, "symmetry_number": 3}, "HCOOH": {"spin": "singlet", "reacting_bonds": ["H–O 0.97 Å, order 0.95"], "dipole_D": 1.52, "symmetry_number": 1}, "Nb((CH3)3CN)(N(CH3)2)2(HCOO)": {"spin": "singlet", "reacting_bonds": ["Nb–O 2.16 Å, order 0.48; summed over that group's 2 donor atoms, 0.81"], "charges_e": ["Nb +0.80"], "dipole_D": 0.85, "symmetry_number": 1}, "HN(CH3)2": {"spin": "singlet", "reacting_bonds": ["H–N 1.01 Å, order 0.98"], "dipole_D": 1.07, "symmetry_number": 1}}, "reaction_enthalpy_at_298_K_kJ_mol": {"ωB97M-V": -88.2, "PW6B95-D3(BJ)": -86.5, "PBE0-D3(BJ)": -79.7, "r²SCAN-D4": -87.9, "range": "8.5 kJ/mol, 10% of their mean size", "signs": "agree"}, "of_which_zero_point_kJ_mol": 5.0, "reaction_entropy_at_298_K_J_mol_K": -0.6, "ωB97M-V_reaction_free_energy_at_1_bar_kJ_mol": {"100 °C": -88.2, "200 °C": -88.4, "300 °C": -88.6, "400 °C": -88.8}, "paths": [{"whole_spin": "singlet", "tries": 88, "path": "The lowest found. A lower one may exist.", "stages": [{"no_barrier": "On the potential the free reactants can fall together into the products' complex with no barrier. ωB97X-D3(BJ) single points at 20 places on that approach, from +5 to -172 kJ/mol over those molecules in their lowest spins, show none over 4 kJ/mol, though one between two of them wouldn't show, and that functional and basis tend to bind more than ωB97M-V does."}], "lowest_complexes_found": [{"what": "the products' complex", "enthalpy_over_the_free_reactants_at_298_K_kJ_mol": {"ωB97M-V": -159.8, "PW6B95-D3(BJ)": -154.3, "PBE0-D3(BJ)": -145.0, "r²SCAN-D4": -155.8, "range": "14.8 kJ/mol, 10% of their mean size", "signs": "agree"}, "entropy_at_298_K_J_mol_K": -187.0, "parting": ["Nb–N 2.42 Å, order 0.32", "H–O 2.44 Å, order 0.00"], "forming": ["Nb–O 2.27 Å, order 0.41; summed over that group's 2 donor atoms, 0.78", "H–N 1.02 Å, order 0.94"], "charge_on_the_first_reactants_atoms_e": 0.2}, {"what": "the reactants' complex", "enthalpy_over_the_free_reactants_at_298_K_kJ_mol": {"ωB97M-V": -46.2, "PW6B95-D3(BJ)": -41.2, "PBE0-D3(BJ)": -51.6, "r²SCAN-D4": -53.3, "range": "12.1 kJ/mol, 25% of their mean size", "signs": "agree"}, "entropy_at_298_K_J_mol_K": -160.8, "parting": ["Nb–N 2.08 Å, order 0.63", "H–O 1.05 Å, order 0.78"], "forming": ["Nb–O 3.89 Å, order 0.02; summed over that group's 2 donor atoms, 0.05", "H–N 1.58 Å, order 0.18"], "charge_on_the_first_reactants_atoms_e": 0.14}]}], "rates": {"no_saddle": "The methods enter only by the reaction's free energy, so their agreement says nothing of the rate's error.", "°C": [100, 200, 300, 400], "log10_rate_constant_cm3_per_molecule_and_s": {"hard spheres": [-9.5, -9.4, -9.4, -9.3]}, "ωB97M-V_log10_chance_per_collision": [0.0, 0.0, 0.0, 0.0], "ωB97M-V_limited_at_300_°C_by": "the reactants' meeting, so this is only a ceiling, and the need to line up can make the real rate far lower"}, "run_times": ["search over shapes, conformers and spins, with the learned potential OrbMol-v2, 2 runs (37 to 42 atoms): 233 to 269 s each on 16 vCPUs (AMD EPYC).", "ωB97X-D3(BJ) relaxations and vibrations, and single points in four functionals, in PySCF, 2 runs (37 to 42 atoms): 6,527 to 8,097 s each on 32 vCPUs (AMD EPYC).", "search over shapes, conformers and spins, with the learned potential OrbMol-v2, 2 runs (5 to 10 atoms): 21 to 25 s each on 4 vCPUs (AMD EPYC).", "ωB97X-D3(BJ) relaxations and vibrations, and single points in four functionals, in PySCF, 2 runs (5 to 10 atoms): 63 to 95 s each on 4 vCPUs (AMD EPYC).", "search for a reaction's path, with the learned potential OrbMol-v2 (47 atoms): 2,798 s on 16 vCPUs (AMD EPYC).", "ωB97X-D3(BJ) single points along a path, in PySCF (47 atoms): 1,678 s on 32 vCPUs (Intel Xeon).", "ωB97X-D3(BJ) relaxation of a complex, its vibrations, and single points in four functionals, in PySCF, 2 runs (47 atoms): 13,061 to 18,931 s each on 32 vCPUs (AMD EPYC)."]}